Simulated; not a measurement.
{"formula": "Ti4Ru7Sb6", "space_group": "Im-3m", "property": "plasma frequency and Fermi velocity", "method": {"name": "r²SCAN", "program": "The DFT code and BoltzTraP2 26.3.1", "known_error": "In our tests on 28 metals, its plasma frequencies missed the measured ones by 13% in the median and were mostly too high, most of all in the magnets Fe and FeSn, at 1.7 and 2.6 times the measured."}, "notes": ["BoltzTraP2 interpolated the bands from 455 irreducible k-points. The sums over the Fermi surface are at 300 K, without spin–orbit coupling. The plasma frequency is Drude's, unscreened. All electrons are taken to have one mean free path λ, which isn't calculated. Correlations that make electrons heavier are left out."], "values": {"plasma_frequency_eV": 1.63, "rms_fermi_velocity_1e5_m_per_s": 1.65, "resistivity_times_mean_free_path_1e-16_ohm_m2": 35.9}, "structure": {"cell": {"a": 8.374}, "sites": [["Ti", "8c", 0.25, 0.25, 0.25], ["Ru", "2a", 0, 0, 0], ["Ru", "12d", 0.25, 0, 0.5], ["Sb", "12e", 0.3099, 0, 0]], "relaxed_in": "r²SCAN", "starting_structure": "a guess, made by putting other elements into a known structure and scaling its cell"}, "ground_state": {"method": "r²SCAN", "program": "dft", "energy_above_hull_meV_per_atom": 294, "magnetic_order": "none"}, "notes_on_the_results": {"notes": ["On their own k-mesh, these sums have 0.64 states per eV and atom at the Fermi level."]}, "run_times": {"this_property": ["r²SCAN single point with band energies (17 atoms, 6×6×6 k-mesh, bands at 20 k-points): 31 s on 4 vCPUs (Intel Xeon).", "r²SCAN single point with band energies, 8 runs (17 atoms, 6×6×6 k-mesh): from 12 s (bands at 84 k-points) to 59 s (bands at 320 k-points) on 16 vCPUs (Intel Xeon), summing to 4.6 min.", "BoltzTraP2, band interpolation and Boltzmann transport, 5 runs (17 atoms, 11 bands): from 4 s (20 irreducible k-points) to 9 s (455 irreducible k-points) on 4 vCPUs (AMD EPYC), summing to 29 s.", "Together these used 78 vCPU-minutes."]}}